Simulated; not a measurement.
{"formula": "Ti6MnP2", "space_group": "P-62m", "property": "plasma frequency and Fermi velocity", "method": {"name": "r²SCAN", "program": "The DFT code and BoltzTraP2 26.3.1", "known_error": "In our tests on 28 metals, its plasma frequencies missed the measured ones by 13% in the median and were mostly too high, most of all in the magnets Fe and FeSn, at 1.7 and 2.6 times the measured."}, "notes": ["BoltzTraP2 interpolated the bands from 140 irreducible k-points. The sums over the Fermi surface are at 300 K, without spin–orbit coupling. The plasma frequency is Drude's, unscreened. All electrons are taken to have one mean free path λ, which isn't calculated. Correlations that make electrons heavier are left out.", "These are the figures of the magnetic order that is given, and can change much with that order.", "The remaining notes are on the crystal's structure and ground state.", "r²SCAN can give a metal moments that are too large, or that the real one lacks, and can choose the wrong order."], "values": {"plasma_frequency_eV": 2.59, "rms_fermi_velocity_1e5_m_per_s": 2.73, "resistivity_times_mean_free_path_1e-16_ohm_m2": 21.7, "lowest_plasma_frequency_eV": 1.87, "highest_plasma_frequency_eV": 3.62, "resistivity_times_mean_free_path_along_best_axis_1e-16_ohm_m2": 11.5, "resistivity_times_mean_free_path_along_worst_axis_1e-16_ohm_m2": 38.8, "spin_polarisation_of_current_percent": 43}, "structure": {"cell": {"a": 6.766, "c": 3.397}, "sites": [["Ti", "3f", 0.4173, 0, 0], ["Ti", "3g", 0.7464, 0, 0.5], ["Mn", "1a", 0, 0, 0], ["P", "2d", "1/3", "2/3", 0.5]], "relaxed_in": "r²SCAN", "starting_structure": "a guess, made by putting other elements into a structure that a learned potential had relaxed, and scaling its cell"}, "ground_state": {"method": "r²SCAN", "program": "dft", "energy_above_hull_meV_per_atom": 84, "magnetic_order": "ferromagnetic"}, "notes_on_the_results": {"notes": ["The plasma frequency is 1.87 eV in the ab plane and 3.62 along c, with a root mean square of 2.59.", "The resistivity times λ is 38.8 × 10⁻¹⁶ Ω m² in the ab plane and 11.5 along c, with a harmonic mean of 21.7.", "The mean plasma frequency is 2.19 eV for the majority spin and 1.38 eV for the minority spin, which add in squares. In these sums the two spins have 0.31 and 0.21 states per eV and atom, with root-mean-square velocities of 2.99 and 2.29 × 10⁵ m/s. With one relaxation time, the current's spin polarisation is 43%, in favour of the majority spin."]}, "run_times": {"this_property": ["r²SCAN single point with band energies, 3 runs (9 atoms, 960 k-points, spin-polarised): from 19 s (bands at 64 k-points) to 44 s (bands at 320 k-points) on 16 vCPUs (AMD EPYC), summing to 85 s.", "BoltzTraP2, band interpolation and Boltzmann transport, 2 runs (9 atoms, 16 bands): 6 s (64 irreducible k-points) and 7 s (140 irreducible k-points) on 4 vCPUs (AMD EPYC).", "Together these used 24 vCPU-minutes."]}}